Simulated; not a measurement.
{"series": "Responses to fields and strains: ZnS with 12 X on cation sites, in a cell of 48 formula units, stress-free", "what_changes": "the element X", "about": "These values are gathered from the members' own records, and the series may have further members that aren't given here. A pair of members is compared in the methods that have both. The methods disagree on it if two put it in opposite orders, each by more than any stated margin, and it's otherwise too close to tell if one is within that margin. Signs are counted likewise. A percentage is null where the mean size is within the margin. Agreement between methods doesn't show that they're right.", "quantities": [{"quantity": "the wurtzite phase's static permittivity along c", "methods_and_checks": ["DFT, for one domain at 0 K, from structures that the learned potential PET-MAD proposed. Each functional has its own relaxations. This quantity wasn't checked against measurements in BeO or ZnS."], "members": [{"member": "Mg", "r²SCAN+rVV10": 8.15, "r²SCAN": 8.25, "PBEsol": 8.72, "LDA": 8.53, "HSE06": 8.16}, {"member": "Ca", "r²SCAN+rVV10": 10.31, "r²SCAN": 10.09, "PBEsol": 11.01, "LDA": 11.01, "HSE06": 9.6}, {"member": "Cd", "r²SCAN+rVV10": 8.91, "r²SCAN": 9.05, "PBEsol": 9.53, "LDA": 9.31, "HSE06": 8.85}], "agreement": {"margin": 0.05, "all methods": {"on_each_member's_sign": {"agree": 3, "disagree": 0}, "on_each_pair's_order": {"agree": 3, "disagree": 0}}, "r²SCAN against r²SCAN+rVV10": {"on_each_member's_sign": {"agree": 3, "disagree": 0}, "on_each_pair's_order": {"agree": 3, "disagree": 0}, "mean_difference": 0.00667, "mean_absolute_difference_as_percent_of_the_mean_size": 1.7, "mean_absolute_difference_in_changes_between_members_as_percent_of_their_mean_size": 16.7}, "PBEsol against r²SCAN+rVV10": {"on_each_member's_sign": {"agree": 3, "disagree": 0}, "on_each_pair's_order": {"agree": 3, "disagree": 0}, "mean_difference": 0.63, "mean_absolute_difference_as_percent_of_the_mean_size": 6.9, "mean_absolute_difference_in_changes_between_members_as_percent_of_their_mean_size": 6.0}, "LDA against r²SCAN+rVV10": {"on_each_member's_sign": {"agree": 3, "disagree": 0}, "on_each_pair's_order": {"agree": 3, "disagree": 0}, "mean_difference": 0.493, "mean_absolute_difference_as_percent_of_the_mean_size": 5.4, "mean_absolute_difference_in_changes_between_members_as_percent_of_their_mean_size": 14.8}, "HSE06 against r²SCAN+rVV10": {"on_each_member's_sign": {"agree": 3, "disagree": 0}, "on_each_pair's_order": {"agree": 3, "disagree": 0}, "mean_difference": -0.253, "mean_absolute_difference_as_percent_of_the_mean_size": 2.8, "mean_absolute_difference_in_changes_between_members_as_percent_of_their_mean_size": 33.3}}}, {"quantity": "the wurtzite phase's e33, in C/m²", "methods_and_checks": ["DFT, for one domain at 0 K, from structures that the learned potential PET-MAD proposed. Each functional has its own relaxations. This quantity wasn't checked against measurements in BeO or ZnS."], "members": [{"member": "Mg", "r²SCAN+rVV10": 0.34, "r²SCAN": 0.29, "PBEsol": 0.32, "LDA": 0.34, "HSE06": 0.28}, {"member": "Ca", "r²SCAN+rVV10": 0.72, "r²SCAN": 0.84, "PBEsol": 0.7, "LDA": 0.67, "HSE06": 0.87}, {"member": "Cd", "r²SCAN+rVV10": 0.31, "r²SCAN": 0.26, "PBEsol": 0.25, "LDA": 0.28, "HSE06": 0.23}], "agreement": {"margin": 0.015, "all methods": {"on_each_member's_sign": {"agree": 3, "disagree": 0}, "on_each_pair's_order": {"agree": 3, "disagree": 0}}, "r²SCAN against r²SCAN+rVV10": {"on_each_member's_sign": {"agree": 3, "disagree": 0}, "on_each_pair's_order": {"agree": 3, "disagree": 0}, "mean_difference": 0.00667, "mean_absolute_difference_as_percent_of_the_mean_size": 16.1, "mean_absolute_difference_in_changes_between_members_as_percent_of_their_mean_size": 41.5}, "PBEsol against r²SCAN+rVV10": {"on_each_member's_sign": {"agree": 3, "disagree": 0}, "on_each_pair's_order": {"agree": 3, "disagree": 0}, "mean_difference": -0.0333, "mean_absolute_difference_as_percent_of_the_mean_size": 7.3, "mean_absolute_difference_in_changes_between_members_as_percent_of_their_mean_size": 9.8}, "LDA against r²SCAN+rVV10": {"on_each_member's_sign": {"agree": 3, "disagree": 0}, "on_each_pair's_order": {"agree": 3, "disagree": 0}, "mean_difference": -0.0267, "mean_absolute_difference_as_percent_of_the_mean_size": 5.8, "mean_absolute_difference_in_changes_between_members_as_percent_of_their_mean_size": 12.2}, "HSE06 against r²SCAN+rVV10": {"on_each_member's_sign": {"agree": 3, "disagree": 0}, "on_each_pair's_order": {"agree": 3, "disagree": 0}, "mean_difference": 0.00333, "mean_absolute_difference_as_percent_of_the_mean_size": 21.2, "mean_absolute_difference_in_changes_between_members_as_percent_of_their_mean_size": 56.1}}}, {"quantity": "the wurtzite phase's d33 with its plane clamped, in pm/V", "methods_and_checks": ["DFT, for one domain at 0 K, from structures that the learned potential PET-MAD proposed. Each functional has its own relaxations. This quantity wasn't checked against measurements in BeO or ZnS."], "members": [{"member": "Mg", "r²SCAN+rVV10": 2.51, "r²SCAN": 2.22, "PBEsol": 2.49, "LDA": 2.47, "HSE06": 2.26}, {"member": "Ca", "note": "Its own record lists a doubt. The wurtzite phase's softest strain has a modulus of 15 GPa in r²SCAN+rVV10, 15 GPa in r²SCAN, 15 GPa in PBEsol, 16 GPa in LDA and 18 GPa in HSE06, so the constants d that involve it are uncertain.", "r²SCAN+rVV10": 8.73, "r²SCAN": 11.3, "PBEsol": 9.1, "LDA": 7.9, "HSE06": 12.05}, {"member": "Cd", "r²SCAN+rVV10": 2.3, "r²SCAN": 1.95, "PBEsol": 1.92, "LDA": 1.92, "HSE06": 1.82}], "agreement": {"margin": 0.05, "all methods": {"on_each_member's_sign": {"agree": 3, "disagree": 0}, "on_each_pair's_order": {"agree": 3, "disagree": 0}}, "r²SCAN against r²SCAN+rVV10": {"on_each_member's_sign": {"agree": 3, "disagree": 0}, "on_each_pair's_order": {"agree": 3, "disagree": 0}, "mean_difference": 0.643, "mean_absolute_difference_as_percent_of_the_mean_size": 23.7, "mean_absolute_difference_in_changes_between_members_as_percent_of_their_mean_size": 45.4}, "PBEsol against r²SCAN+rVV10": {"on_each_member's_sign": {"agree": 3, "disagree": 0}, "on_each_pair's_order": {"agree": 3, "disagree": 0}, "mean_difference": -0.01, "mean_absolute_difference_as_percent_of_the_mean_size": 5.7, "mean_absolute_difference_in_changes_between_members_as_percent_of_their_mean_size": 11.7}, "LDA against r²SCAN+rVV10": {"on_each_member's_sign": {"agree": 3, "disagree": 0}, "on_each_pair's_order": {"agree": 3, "disagree": 0}, "mean_difference": -0.417, "mean_absolute_difference_as_percent_of_the_mean_size": 9.2, "mean_absolute_difference_in_changes_between_members_as_percent_of_their_mean_size": 12.3}, "HSE06 against r²SCAN+rVV10": {"on_each_member's_sign": {"agree": 3, "disagree": 0}, "on_each_pair's_order": {"agree": 3, "disagree": 0}, "mean_difference": 0.863, "mean_absolute_difference_as_percent_of_the_mean_size": 29.9, "mean_absolute_difference_in_changes_between_members_as_percent_of_their_mean_size": 59.1}}}, {"quantity": "the wurtzite phase's thickness coupling kt², in %", "methods_and_checks": ["DFT, for one domain at 0 K, from structures that the learned potential PET-MAD proposed. Each functional has its own relaxations. This quantity wasn't checked against measurements in BeO or ZnS."], "members": [{"member": "Mg", "r²SCAN+rVV10": 1.2, "r²SCAN": 0.9, "PBEsol": 1.0, "LDA": 1.1, "HSE06": 0.9}, {"member": "Ca", "r²SCAN+rVV10": 6.5, "r²SCAN": 9.6, "PBEsol": 6.1, "LDA": 5.1, "HSE06": 11.0}, {"member": "Cd", "r²SCAN+rVV10": 0.9, "r²SCAN": 0.6, "PBEsol": 0.6, "LDA": 0.6, "HSE06": 0.5}], "agreement": {"margin": 0.15, "all methods": {"on_each_member's_sign": {"agree": 3, "disagree": 0}, "on_each_pair's_order": {"agree": 3, "disagree": 0}}, "r²SCAN against r²SCAN+rVV10": {"on_each_member's_sign": {"agree": 3, "disagree": 0}, "on_each_pair's_order": {"agree": 3, "disagree": 0}, "mean_difference": 0.833, "mean_absolute_difference_as_percent_of_the_mean_size": 43.0, "mean_absolute_difference_in_changes_between_members_as_percent_of_their_mean_size": 60.7}, "PBEsol against r²SCAN+rVV10": {"on_each_member's_sign": {"agree": 3, "disagree": 0}, "on_each_pair's_order": {"agree": 3, "disagree": 0}, "mean_difference": -0.3, "mean_absolute_difference_as_percent_of_the_mean_size": 10.5, "mean_absolute_difference_in_changes_between_members_as_percent_of_their_mean_size": 3.6}, "LDA against r²SCAN+rVV10": {"on_each_member's_sign": {"agree": 3, "disagree": 0}, "on_each_pair's_order": {"agree": 3, "disagree": 0}, "mean_difference": -0.6, "mean_absolute_difference_as_percent_of_the_mean_size": 20.9, "mean_absolute_difference_in_changes_between_members_as_percent_of_their_mean_size": 23.2}, "HSE06 against r²SCAN+rVV10": {"on_each_member's_sign": {"agree": 3, "disagree": 0}, "on_each_pair's_order": {"agree": 3, "disagree": 0}, "mean_difference": 1.27, "mean_absolute_difference_as_percent_of_the_mean_size": 60.5, "mean_absolute_difference_in_changes_between_members_as_percent_of_their_mean_size": 87.5}}}, {"quantity": "the wurtzite phase's C33, in GPa", "methods_and_checks": ["DFT, for one domain at 0 K, from structures that the learned potential PET-MAD proposed. Each functional has its own relaxations. This quantity wasn't checked against measurements in BeO or ZnS."], "members": [{"member": "Mg", "r²SCAN+rVV10": 134.0, "r²SCAN": 131.0, "PBEsol": 127.0, "LDA": 138.0, "HSE06": 126.0}, {"member": "Ca", "r²SCAN+rVV10": 83.0, "r²SCAN": 74.0, "PBEsol": 77.0, "LDA": 85.0, "HSE06": 73.0}, {"member": "Cd", "r²SCAN+rVV10": 135.0, "r²SCAN": 132.0, "PBEsol": 132.0, "LDA": 144.0, "HSE06": 127.0}], "agreement": {"margin": 1.5, "all methods": {"on_each_member's_sign": {"agree": 3, "disagree": 0}, "on_each_pair's_order": {"agree": 2, "disagree": 0, "too_close_to_tell": 1}}, "r²SCAN against r²SCAN+rVV10": {"on_each_member's_sign": {"agree": 3, "disagree": 0}, "on_each_pair's_order": {"agree": 2, "disagree": 0, "too_close_to_tell": 1}, "mean_difference": -5.0, "mean_absolute_difference_as_percent_of_the_mean_size": 4.3, "mean_absolute_difference_in_changes_between_members_as_percent_of_their_mean_size": 11.5}, "PBEsol against r²SCAN+rVV10": {"on_each_member's_sign": {"agree": 3, "disagree": 0}, "on_each_pair's_order": {"agree": 2, "disagree": 0, "too_close_to_tell": 1}, "mean_difference": -5.33, "mean_absolute_difference_as_percent_of_the_mean_size": 4.5, "mean_absolute_difference_in_changes_between_members_as_percent_of_their_mean_size": 7.7}, "LDA against r²SCAN+rVV10": {"on_each_member's_sign": {"agree": 3, "disagree": 0}, "on_each_pair's_order": {"agree": 2, "disagree": 0, "too_close_to_tell": 1}, "mean_difference": 5.0, "mean_absolute_difference_as_percent_of_the_mean_size": 4.3, "mean_absolute_difference_in_changes_between_members_as_percent_of_their_mean_size": 13.5}, "HSE06 against r²SCAN+rVV10": {"on_each_member's_sign": {"agree": 3, "disagree": 0}, "on_each_pair's_order": {"agree": 2, "disagree": 0, "too_close_to_tell": 1}, "mean_difference": -8.67, "mean_absolute_difference_as_percent_of_the_mean_size": 7.4, "mean_absolute_difference_in_changes_between_members_as_percent_of_their_mean_size": 3.8}}}]}